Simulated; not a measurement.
{"formula": "V7Se12", "space_group": "C2/m", "property": "orbital make-up of the electronic states", "method": {"name": "r²SCAN+rVV10, with Löwdin's projections of the states", "program": "our DFT code", "known_error": "In our tests on 61 crystals, our DFT code and VASP agreed within 0.05 eV on a centre and 1 point on a share nine times in ten, but another choice of orbitals often changes a share by 10 to 60% of itself, and typically moves a centre by 0.1 eV, or by 0.3 for an early metal's d and 0.7 for a metal's p."}, "notes": ["Our DFT code projects the states on free atoms' orbitals, made orthogonal by Löwdin's method, and our own script averages over energy, so counts and shares are approximate.", "A shell's centre is the mean energy of the middle 80% of its filled states, over all its element's atoms, and its marks are the means around their 10% and 90% points. Its count includes its share of the bonds, so a formally empty shell has one too.", "Energies are from the Fermi level, and states are counted down to −17 eV. A shell may have gaps between its marks, so its centre is a mean and needn't be a level. Weight in a distant band can pull a mark far out, and the centre too.", "Densities of states are of both spins, and are converged to about 5%, except beside narrow peaks and in dips. Those at the Fermi level are averaged over about 0.1 eV, so beside a steep edge they take in its tail.", "The rest of the states lies in shells that aren't named, such as most elements' outer s, or in no orbital, as between the atoms. Most metals' empty p shells aren't projected on, so their neighbours' counts and shares take in part of that weight.", "These states are calculated without spin–orbit coupling, which would split Se 4p.", "The remaining notes are on the crystal's structure and ground state.", "Without a U, r²SCAN+rVV10 can turn an insulating sulfide or selenide with moments into a metal, as r²SCAN did GaV₄S₈ in our tests, though most such metals had no gap in HSE06 either.", "r²SCAN+rVV10 can give a metal moments that are too large, or that the real one lacks, and can choose the wrong order.", "r²SCAN's large moments on V made several metals' volumes over 5% too large in our tests."], "structure": {"cell": {"a": 5.869, "b": 10.186, "c": 12.669, "beta": 98.82}, "sites": [["V", "2a", 0, 0, 0], ["V", "4i", 0.0795, 0, 0.2499], ["V", "8j", 0.0823, 0.334, 0.25], ["Se", "4i", 0.2087, 0, 0.6259], ["Se", "4i", 0.2938, 0, 0.8755], ["Se", "8j", 0.2056, 0.1675, 0.125], ["Se", "8j", 0.212, 0.3346, 0.6266]], "relaxed_in": "r²SCAN+rVV10", "starting_structure": "a guess, made by putting other elements into a known structure and scaling its cell"}, "values": {"filled_shells": {"V 3d": {"electrons_per_atom": 3.8, "centre_eV": -2.05, "lower_mark_eV": -5.5, "upper_mark_eV": -0.4}, "Se 4p": {"electrons_per_atom": 4.4, "centre_eV": -3.33, "lower_mark_eV": -5.5, "upper_mark_eV": -1.3}}, "states_at_the_fermi_level_per_eV_per_atom": 0.3, "mean_states_per_eV_per_atom_in_ranges_from_the_fermi_level": {"−1.5 to 0 eV": 0.63, "−0.3 to 0 eV": 0.48, "0 to 0.3 eV": 0.19, "0 to 1.5 eV": 0.5}, "shares_at_the_fermi_level_percent": {"V 3d": 76, "Se 4p": 19, "the rest": 4}, "states_at_the_fermi_level_per_eV_per_atom_of_its_element": {"V 3d": 0.61, "Se 4p": 0.091}}, "ground_state": {"method": "r²SCAN+rVV10", "program": "our DFT code", "energy_above_hull_meV_per_atom": 66, "magnetic_order": "antiferromagnetic"}, "notes_on_the_results": {"notes": ["Within 1.5 eV of the Fermi level the density of states, per eV and atom and averaged over about 0.1 eV, is highest (1.18) at the lower end of that range. Within 1.5 eV of the Fermi level it is lowest (0.16) at +0.25 eV."]}, "run_times": {"this_property": ["Our DFT code, r²SCAN+rVV10 single point with density of states (38 atoms, 72 k-points, 504-point k-mesh for the density of states, spin-polarised): 7.5 min on 16 vCPUs (AMD EPYC)."]}}